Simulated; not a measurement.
{"material": "P6₃/mmc AuSn(10-10) on Fm-3m CrN(100)", "family": "metals on semiconductors and insulators", "design": {"substrate": "CrN", "film": "AuSn", "fit": 1}, "method": "One abrupt interface between two stoichiometric slabs in vacuum, at 0 K, with the film strained to the substrate. Indices are on the axes of each space group's standard setting. Each crystal was relaxed beforehand in r²SCAN+rVV10 in VASP. The learned potential PET-MAD ranked its faces and endings, and with D3 chose the arrangement, and but for magnetic metals and some other magnets set the film's thinning and inner displacements and each slab's far face, which DFT holds as they are. r²SCAN+rVV10 in our DFT code (PAW, 480 eV, dipole correction) relaxed up to 6 Å on each side of the interface, and the same atoms of each slab alone, for up to three pairs of endings. The values are those of the pair with the highest work of separation less the cost of its two cuts, which is the potential's less what the bare slabs gain in DFT. Band edges are those of the unstrained bulk crystals in HSE06, plus any spin–orbit shift from r²SCAN in VASP, lined up by the atoms' potentials in each slab's middle, and followed to the interface along any field there.", "check_against_measurements": {"summary": "The barriers were compared with published measurements on 249 pairs, whatever face was measured and with a pair's two barriers related by its measured gap, and were 0.45 eV off for electrons and 0.53 for holes (root mean square), with the largest misses on wide gaps. Their differences between two substrates under one metal beat predicting none, though for electrons only narrowly without the gaps of over 5 eV, but those between two metals on one substrate didn't: they were 0.44 eV off against 0.38, though 70% of those measured at 0.2 eV or more had the right sign. The works were compared with those of 62 pairs, mostly from liquid drops on ceramics or glass and then raised by 28% (the median by which the solid metals' calculated surface energies exceed their liquids' measured surface tensions), and were 0.76 J/m² too high on average, most of all on nitrides, SiC and diamond, and their differences were worse than predicting none (1.04 against 0.54 J/m²). The dipole is unchecked. Where two metals' barriers were calculated to differ by 0.65 eV or more, the measured difference was typically a third of that, so a ranking of metals is the calculation's, and may not hold in real contacts. The 25 electron barriers that were calculated at 0.6 eV or less, with 1.5 eV or more for holes, were 0.5 eV too low on average. About a fifth of the library was added after this comparison: most of its magnets, ordered alloys and semimetals, every crystal of over 24 atoms, and those with Pr, Nd or a noble gas. Eleven electron barriers with those metals, seven of them Cr's, were then 0.77 eV off, or 0.43 without Cr on BN, which was 2.2 eV too low. Three more were stopped unfinished.", "properties": {"electron barrier": {"bar": "missed, with an error in a change of substrate of 0.63 eV, against a bar of 0.40 and 1.31 for predicting no change", "least_change_taken_as_resolved": "0.65 eV"}, "hole barrier": {"bar": "missed, with an error in a change of substrate of 0.80 eV, against a bar of 0.40 and 1.71 for predicting no change", "least_change_taken_as_resolved": "0.8 eV"}}, "failed": {"a barrier's change between two metals on one substrate": "an error of 0.44 eV, against a bar of 0.40 and 0.38 for predicting no change", "work of separation": "an error in a change of 1.04 J/m², against a bar of 0.45 and 0.54 for predicting no change"}}, "known_limit": "Against measurements of liquid metals on crystals with a gap, this method's works of separation did worse than predicting no change. They are those of ideal, clean faces, and can be many times the measured ones, above all on diamond, SiC and nitrides. Our DFT code often warns that a k-mesh, which is shifted off Γ, lacks the crystal's symmetry. For 107 bulk crystals with that warning, the HSE06 gaps were within 0.1 eV of VASP's. Its effect on the slabs is untested.", "warnings": ["Real CrN has another antiferromagnetic order than this one.", "HSE06 can miss a magnet's gap by over 1 eV. It makes those of iron(III)'s and chromium(III)'s oxides too wide, and those of manganese(II)'s compounds too narrow.", "Nothing tests how far the two crystals would react in time, or whether this interface could be grown. Other faces, endings or oxygen contents can give very different values."], "caution": "Some of these results are doubtful; see the notes after them.", "substrate": {"formula": "CrN", "space_group": "Fm-3m", "lattice_lengths_A": [4.15, 4.15, 4.15], "face": "(100)", "cells_in_the_ending": 1, "outer_planes_before_relaxing": "Cr₂N₂, Cr₂N₂ at 2.1 Å", "on_the_relaxed_bare_face": "each element's outermost atom lies at a depth of 0.0 Å for N and 0.1 Å for Cr", "space_group_note": "The group is that without the spins. The cell was relaxed in a magnetic order of lower symmetry.", "hse06_gap_eV": 1.62, "r2scan_rvv10_gap_without_spin_orbit_coupling_eV": 0.29, "spin_orbit_coupling_included": false, "bare_ionisation_energy_eV": 4.9, "bare_electron_affinity_eV": 3.29}, "film": {"formula": "AuSn", "space_group": "P6_3/mmc", "lattice_lengths_A": [4.334, 4.334, 5.586], "face": "(10-10)", "cells_in_the_ending": 1, "outer_planes_before_relaxing": "Sn, Au₂ at 1.3 Å, Sn at 2.5 Å", "on_the_relaxed_bare_face": "each element's outermost atom lies at a depth of 0.0 Å for Sn and 1.1 Å for Au", "note": "The lattice lengths are the unstrained crystal's, and the bare levels the strained film's.", "bare_work_function_eV": 4.39}, "fit": "2 cells of AuSn(10-10) on 3 of CrN(100), with [0001] along [01-1], in 51.6 Å² and 164 atoms; the film is strained by +3.3% and +3.2% in the plane and −4.0% along its normal", "values": {"electron_barrier_eV": 0.54, "hole_barrier_eV": 1.08, "work_of_separation_J_per_m2": 1.13, "shortest_distance_across_A": 2.26, "interface_dipole_eV": 0.56}, "standard_errors": {}, "definitions": {"electron_barrier_eV": "The substrate's conduction edge less the Fermi level.", "hole_barrier_eV": "The Fermi level less the substrate's valence edge.", "work_of_separation_J_per_m2": "The energy to part the interface into two relaxed slabs, with the film still strained.", "shortest_distance_across_A": "The shortest distance between an atom of the substrate and one of the film.", "interface_dipole_eV": "How far joining raises the film's levels against the substrate's, from where a common vacuum level puts them."}, "search": ["the learned potential PET-MAD, with D3's dispersion, relaxed 32 placings, and has a work of separation of 0.71 J/m² for this one", "CrN ends, before relaxing and in one cell of its face, in Cr₂N₂, Cr₂N₂ at 2.1 Å", "AuSn ends, before relaxing and in one cell of its face, in Sn, Au₂ at 1.3 Å, Sn at 2.5 Å", "the potential has no spin, and was given Al in place of Cr", "in the search, magnetic CrN kept its bulk's structure throughout"], "other_endings": [], "bonding": "shortest distance across 2.26 Å (Sn–N, the film's atom first); contacts within 1.17 times their covalent radii and 0.7 Å of both atoms' shortest: Sn–N 3.9 per nm² at 2.26–2.27 Å, Sn–Cr 7.7 per nm² at 2.87–2.91 Å, Au–Cr 3.9 per nm² at 3.09–3.11 Å", "magnetism": ["bulk CrN is antiferromagnetic, with 2.8 µB on Cr, which came lowest from 3 collinear starts in VASP's r²SCAN before it was relaxed, by 23 meV for each magnetic atom; longer and non-collinear orders weren't tried, and the real crystal's may differ", "in our DFT code's spheres, which differ from VASP's, its magnetic atoms nearest the interface have 2.3 to 2.4 µB on Cr, against 2.3 µB on Cr at the bare face; inside the slab they have 2.3 to 2.4 µB on Cr", "CrN's cells are counted as magnetic ones, and its slab's moments needn't cancel", "with spins started as in the bulk, the joined cell has 0.1 µB, and its parts 0.0"], "moments_of_the_structures_atoms_bohr_magnetons": [2.42, -0.0, -2.42, 0.0, 2.35, 0.04, -2.35, -0.04, 2.37, -0.0, -2.37, 0.0, 2.36, -0.0, -2.36, 0.0, 2.36, 0.0, -2.36, -0.0, 2.36, 0.0, -2.36, -0.0, 2.37, -0.0, -2.37, -0.0, 2.37, -0.0, -2.35, 0.0, 2.36, 0.0, -2.36, 0.01, 2.3, -0.02, -2.35, 0.03, 2.34, -0.0, -2.32, -0.01, 2.42, -0.0, -2.42, 0.0, 2.35, 0.04, -2.35, -0.04, 2.37, -0.0, -2.37, 0.0, 2.36, -0.0, -2.36, 0.0, 2.36, 0.0, -2.36, -0.0, 2.36, 0.0, -2.36, -0.0, 2.37, -0.0, -2.37, -0.0, 2.37, 0.0, -2.35, -0.0, 2.35, 0.0, -2.35, 0.01, 2.3, -0.02, -2.35, 0.02, 2.44, -0.0, -2.41, -0.01, 2.42, -0.0, -2.42, 0.0, 2.35, 0.04, -2.35, -0.04, 2.37, -0.0, -2.37, 0.0, 2.36, -0.0, -2.36, 0.0, 2.36, 0.0, -2.36, -0.0, 2.36, 0.0, -2.36, -0.0, 2.37, 0.0, -2.37, -0.0, 2.33, 0.0, -2.33, -0.0, 2.35, 0.0, -2.35, -0.0, 2.28, -0.02, -2.25, 0.02, 2.34, 0.0, -2.32, -0.0, -0.0, -0.0, 0.0, 0.0, 0.0, -0.0, 0.0, 0.0, -0.0, -0.0, 0.0, -0.0, -0.0, 0.0, 0.0, 0.0, 0.0, -0.0, 0.0, -0.0, 0.0, -0.0, 0.0, 0.0, -0.0, -0.0, 0.0, 0.0, -0.0, 0.01, -0.01, 0.0], "structure": {"cell_A": [[0.0, 5.765, 0.0], [-8.956, 0.0, 0.0], [0.0, 0.0, 50.4]], "symbols": "Cr N Cr N Cr N Cr N Cr N Cr N Cr N Cr N Cr N Cr N Cr N Cr N Cr N Cr N Cr N Cr N Cr N Cr N Cr N Cr N Cr N Cr N Cr N Cr N Cr N Cr N Cr N Cr N Cr N Cr N Cr N Cr N Cr N Cr N Cr N Cr N Cr N Cr N Cr N Cr N Cr N Cr N Cr N Cr N Cr N Cr N Cr N Cr N Cr N Cr N Cr N Cr N Cr N Cr N Cr N Cr N Cr N Cr N Cr N Cr N Cr N Cr N Cr N Cr N Cr N Cr N Sn Au Au Sn Sn Au Au Sn Sn Au Au Sn Sn Au Au Sn Sn Au Au Sn Sn Au Au Sn Sn Au Au Sn Sn Au Au Sn", "substrate_atoms": 132, "positions_from_the_learned_potential_A": [[-2.99, 1.84, 7.36], [-4.48, 3.28, 7.36], [-2.99, 4.72, 7.36], [-4.48, 0.4, 7.36], [-4.48, 3.38, 9.43], [-2.99, 4.83, 9.43], [-4.48, 0.5, 9.43], [-2.99, 1.94, 9.43], [-2.99, 4.93, 11.51], [-4.48, 0.61, 11.51], [-2.99, 2.05, 11.51], [-4.48, 3.49, 11.51], [-4.48, 0.71, 13.58], [-2.99, 2.15, 13.58], [-4.48, 3.59, 13.58], [-2.99, 5.03, 13.58], [-2.99, 2.26, 15.65], [-4.48, 3.7, 15.65], [-2.99, 5.14, 15.65], [-4.48, 0.82, 15.65], [-4.48, 3.8, 17.72], [-2.99, 5.24, 17.72], [-4.48, 0.92, 17.72], [-2.99, 2.36, 17.72], [-2.99, 5.35, 19.8], [-4.48, 1.02, 19.8], [-2.99, 2.47, 19.8], [-4.48, 3.91, 19.8], [-4.48, 1.13, 21.87], [-2.99, 2.57, 21.87], [-4.48, 4.01, 21.87], [-2.99, 5.45, 21.87], [-2.99, 2.67, 23.94], [-4.48, 4.12, 23.94], [-2.99, 5.56, 23.94], [-4.48, 1.23, 23.94], [-4.48, 4.22, 26.01], [-2.99, 5.66, 26.01], [-4.48, 1.34, 26.01], [-2.99, 2.78, 26.01], [-5.97, -0.0, 28.08], [-4.48, 1.44, 28.08], [-5.97, 2.88, 28.08], [-4.48, 4.32, 28.08], [-0.0, 1.84, 7.36], [-1.49, 3.28, 7.36], [-0.0, 4.72, 7.36], [-1.49, 0.4, 7.36], [-1.49, 3.38, 9.43], [-0.0, 4.83, 9.43], [-1.49, 0.5, 9.43], [-0.0, 1.94, 9.43], [-0.0, 4.93, 11.51], [-1.49, 0.61, 11.51], [-0.0, 2.05, 11.51], [-1.49, 3.49, 11.51], [-1.49, 0.71, 13.58], [-0.0, 2.15, 13.58], [-1.49, 3.59, 13.58], [-0.0, 5.03, 13.58], [-0.0, 2.26, 15.65], [-1.49, 3.7, 15.65], [-0.0, 5.14, 15.65], [-1.49, 0.82, 15.65], [-1.49, 3.8, 17.72], [-0.0, 5.24, 17.72], [-1.49, 0.92, 17.72], [-0.0, 2.36, 17.72], [-0.0, 5.35, 19.8], [-1.49, 1.02, 19.8], [-0.0, 2.47, 19.8], [-1.49, 3.91, 19.8], [-1.49, 1.13, 21.87], [-0.0, 2.57, 21.87], [-1.49, 4.01, 21.87], [-0.0, 5.45, 21.87], [-0.0, 2.67, 23.94], [-1.49, 4.12, 23.94], [0.0, 5.56, 23.94], [-1.49, 1.23, 23.94], [-1.49, 4.22, 26.01], [0.0, 5.66, 26.01], [-1.49, 1.34, 26.01], [-0.0, 2.78, 26.01], [-2.99, -0.0, 28.08], [-1.49, 1.44, 28.08], [-2.99, 2.88, 28.08], [-1.49, 4.32, 28.08], [-5.97, 1.84, 7.36], [-7.46, 3.28, 7.36], [-5.97, 4.72, 7.36], [-7.46, 0.4, 7.36], [-7.46, 3.38, 9.43], [-5.97, 4.83, 9.43], [-7.46, 0.5, 9.43], [-5.97, 1.94, 9.43], [-5.97, 4.93, 11.51], [-7.46, 0.61, 11.51], [-5.97, 2.05, 11.51], [-7.46, 3.49, 11.51], [-7.46, 0.71, 13.58], [-5.97, 2.15, 13.58], [-7.46, 3.59, 13.58], [-5.97, 5.03, 13.58], [-5.97, 2.26, 15.65], [-7.46, 3.7, 15.65], [-5.97, 5.14, 15.65], [-7.46, 0.82, 15.65], [-7.46, 3.8, 17.72], [-5.97, 5.24, 17.72], [-7.46, 0.92, 17.72], [-5.97, 2.36, 17.72], [-5.97, 5.35, 19.8], [-7.46, 1.02, 19.8], [-5.97, 2.47, 19.8], [-7.46, 3.91, 19.8], [-7.46, 1.13, 21.87], [-5.97, 2.57, 21.87], [-7.46, 4.01, 21.87], [-5.97, 5.45, 21.87], [-5.97, 2.67, 23.94], [-7.46, 4.12, 23.94], [-5.97, 5.56, 23.94], [-7.46, 1.23, 23.94], [-7.46, 4.22, 26.01], [-5.97, 5.66, 26.01], [-7.46, 1.34, 26.01], [-5.97, 2.78, 26.01], [0.0, 0.0, 28.08], [-7.46, 1.44, 28.08], [-8.96, 2.88, 28.08], [-7.46, 4.32, 28.08], [-7.43, 4.3, 43.04], [-0.71, 2.84, 42.01], [-0.71, 5.75, 42.02], [-2.95, 1.42, 41.05], [-0.73, 4.3, 39.55], [-7.45, 2.86, 38.52], [-7.45, 5.74, 38.52], [-0.73, 1.42, 37.39], [-7.45, 4.3, 36.05], [-0.71, 2.86, 34.94], [-0.71, 5.73, 34.94], [-2.97, 1.41, 33.93], [-0.69, 4.29, 32.46], [-7.45, 2.9, 31.23], [-7.44, 5.7, 31.23], [-0.84, 1.41, 30.59], [-2.95, 4.3, 43.04], [-5.19, 2.84, 42.01], [-5.19, 5.75, 42.02], [-7.43, 1.42, 41.05], [-5.21, 4.3, 39.55], [-2.97, 2.86, 38.52], [-2.97, 5.74, 38.52], [-5.21, 1.42, 37.39], [-2.97, 4.3, 36.05], [-5.23, 2.86, 34.94], [-5.23, 5.73, 34.94], [-7.45, 1.41, 33.8], [-5.24, 4.29, 32.46], [-2.96, 2.92, 31.41], [-2.98, 5.67, 31.42], [-5.1, 1.42, 30.58]], "relaxed_positions_A": [[-2.99, 1.84, 7.36], [-4.48, 3.28, 7.36], [-2.99, 4.72, 7.36], [-4.48, 0.4, 7.36], [-4.48, 3.38, 9.43], [-2.99, 4.83, 9.43], [-4.48, 0.5, 9.43], [-2.99, 1.94, 9.43], [-2.99, 4.93, 11.51], [-4.48, 0.61, 11.51], [-2.99, 2.05, 11.51], [-4.48, 3.49, 11.51], [-4.48, 0.71, 13.58], [-2.99, 2.15, 13.58], [-4.48, 3.59, 13.58], [-2.99, 5.03, 13.58], [-2.99, 2.26, 15.65], [-4.48, 3.7, 15.65], [-2.99, 5.14, 15.65], [-4.48, 0.82, 15.65], [-4.48, 3.8, 17.72], [-2.99, 5.24, 17.72], [-4.48, 0.92, 17.72], [-2.99, 2.36, 17.72], [-2.99, 5.35, 19.8], [-4.48, 1.02, 19.8], [-2.99, 2.47, 19.8], [-4.48, 3.91, 19.8], [-4.48, 1.13, 21.87], [-2.99, 2.57, 21.87], [-4.48, 4.01, 21.87], [-2.99, 5.45, 21.87], [-2.99, 2.67, 23.95], [-4.47, 4.11, 23.92], [-2.99, 5.55, 23.95], [-4.47, 1.23, 23.95], [-4.47, 4.22, 26.03], [-2.99, 5.66, 26.07], [-4.48, 1.34, 26.04], [-2.98, 2.77, 26.07], [-6.01, -0.04, 28.04], [-4.49, 1.44, 28.15], [-6.01, 2.93, 28.03], [-4.5, 4.33, 28.06], [0.0, 1.84, 7.36], [-1.49, 3.28, 7.36], [0.0, 4.72, 7.36], [-1.49, 0.4, 7.36], [-1.49, 3.38, 9.43], [0.0, 4.83, 9.43], [-1.49, 0.5, 9.43], [0.0, 1.94, 9.43], [0.0, 4.93, 11.51], [-1.49, 0.61, 11.51], [0.0, 2.05, 11.51], [-1.49, 3.49, 11.51], [-1.49, 0.71, 13.58], [0.0, 2.15, 13.58], [-1.49, 3.59, 13.58], [0.0, 5.03, 13.58], [0.0, 2.26, 15.65], [-1.49, 3.7, 15.65], [0.0, 5.14, 15.65], [-1.49, 0.82, 15.65], [-1.49, 3.8, 17.72], [0.0, 5.24, 17.72], [-1.49, 0.92, 17.72], [0.0, 2.36, 17.72], [0.0, 5.35, 19.8], [-1.49, 1.02, 19.8], [0.0, 2.47, 19.8], [-1.49, 3.91, 19.8], [-1.49, 1.13, 21.87], [0.0, 2.57, 21.87], [-1.49, 4.01, 21.87], [0.0, 5.45, 21.87], [-0.0, 2.67, 23.93], [-1.5, 4.11, 23.92], [-0.0, 5.55, 23.93], [-1.5, 1.23, 23.95], [-1.5, 4.22, 26.03], [-0.01, 5.65, 26.01], [-1.49, 1.34, 26.04], [-0.01, 2.77, 26.02], [-2.98, -0.06, 28.14], [-1.47, 1.44, 28.15], [-2.99, 2.95, 28.13], [-1.48, 4.32, 28.05], [-5.97, 1.84, 7.36], [-7.46, 3.28, 7.36], [-5.97, 4.72, 7.36], [-7.46, 0.4, 7.36], [-7.46, 3.38, 9.43], [-5.97, 4.83, 9.43], [-7.46, 0.5, 9.43], [-5.97, 1.94, 9.43], [-5.97, 4.93, 11.51], [-7.46, 0.61, 11.51], [-5.97, 2.05, 11.51], [-7.46, 3.49, 11.51], [-7.46, 0.71, 13.58], [-5.97, 2.15, 13.58], [-7.46, 3.59, 13.58], [-5.97, 5.03, 13.58], [-5.97, 2.26, 15.65], [-7.46, 3.7, 15.65], [-5.97, 5.14, 15.65], [-7.46, 0.82, 15.65], [-7.46, 3.8, 17.72], [-5.97, 5.24, 17.72], [-7.46, 0.92, 17.72], [-5.97, 2.36, 17.72], [-5.97, 5.35, 19.8], [-7.46, 1.02, 19.8], [-5.97, 2.47, 19.8], [-7.46, 3.91, 19.8], [-7.46, 1.13, 21.87], [-5.97, 2.57, 21.87], [-7.46, 4.01, 21.87], [-5.97, 5.45, 21.87], [-5.97, 2.67, 23.93], [-7.46, 4.11, 23.91], [-5.97, 5.55, 23.93], [-7.46, 1.23, 23.9], [-7.46, 4.22, 25.98], [-5.96, 5.65, 26.02], [-7.46, 1.34, 26.0], [-5.96, 2.77, 26.02], [0.04, -0.04, 28.04], [-7.46, 1.44, 27.97], [-8.91, 2.93, 28.03], [-7.46, 4.32, 27.98], [-7.43, 4.3, 42.87], [-0.71, 2.85, 41.84], [-0.71, 5.75, 41.85], [-2.95, 1.42, 40.88], [-0.73, 4.3, 39.38], [-7.45, 2.86, 38.35], [-7.45, 5.74, 38.35], [-0.73, 1.42, 37.22], [-7.45, 4.3, 35.88], [-0.71, 2.86, 34.76], [-0.71, 5.73, 34.77], [-2.97, 1.41, 33.75], [-0.68, 4.3, 32.28], [-7.45, 2.9, 31.04], [-7.45, 5.71, 31.04], [-0.86, 1.42, 30.33], [-2.95, 4.3, 42.87], [-5.19, 2.85, 41.84], [-5.19, 5.75, 41.85], [-7.43, 1.42, 40.88], [-5.21, 4.3, 39.38], [-2.97, 2.86, 38.35], [-2.97, 5.74, 38.35], [-5.21, 1.42, 37.22], [-2.97, 4.3, 35.88], [-5.22, 2.86, 34.76], [-5.23, 5.73, 34.77], [-7.45, 1.41, 33.62], [-5.26, 4.3, 32.28], [-2.97, 2.92, 31.25], [-2.97, 5.68, 31.23], [-5.08, 1.42, 30.33]], "largest_force_eV_per_A": 0.064}, "notes_on_the_results": {"warnings": ["Alone, the slab of CrN has states deep in its gap, as a face that isn't fully reconstructed does. Its bare levels, the dipole and the work may therefore be far from a real surface's, and so may the line-up where the crystals hardly bond."]}, "run_times": ["structure search with the learned potential PET-MAD and D3 (164 atoms): 211 s on 16 vCPUs (AMD EPYC).", "r²SCAN+rVV10 potentials and edges of a bulk crystal in our DFT code (4 atoms): 5 s on 16 vCPUs (AMD EPYC).", "HSE06 band edges of a bulk crystal in our DFT code (4 atoms): 26 s on 16 vCPUs (Intel Xeon).", "r²SCAN+rVV10 relaxation of a slab in our DFT code, 3 runs (32 to 164 atoms): 57 to 1,834 s each on 16 vCPUs (AMD EPYC, Intel Xeon).", "r²SCAN+rVV10 single point of a slab in our DFT code, 2 runs (132 to 164 atoms): 114 to 562 s each on 60 vCPUs (AMD EPYC, Intel Xeon).", "r²SCAN+rVV10 single point of a slab in our DFT code (32 atoms): 79 s on 16 vCPUs (Intel Xeon)."]}